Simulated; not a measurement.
{"series": "Au clusters on bare TiN(100)", "what_changes": "the number of atoms", "about": "These values are gathered from the members' own records, and the series may have further members that aren't given here. A pair of members is compared in the methods that have both. The methods disagree on it if two put it in opposite orders, each by more than any stated margin, and it's otherwise too close to tell if one is within that margin. Signs are counted likewise. A percentage is null where the mean size is within the margin. Agreement between methods doesn't show that they're right.", "quantities": [{"quantity": "heaped less flat, for the whole cluster (positive if flat is lower), in eV", "methods_and_checks": ["Slab DFT in our DFT code, on the lowest flat and heaped clusters that a search with learned potentials and DFT found. Each semilocal method relaxed those, and any hybrid's or VASP's values are single points. A positive binding is a gain. One that breaks or much stretches a bond of the slab counts as reacted, and is used only where no other was found, or where most clusters react. A cluster is heaped if an atom sits on top of others, or stands over 1.2 Å above one and clearly further from the slab, so an upright one counts. Any other is called flat, and can be tilted, puckered or even three-dimensional. Either may be a saddle. This method missed our own marks against measurements. In r²SCAN+rVV10, dimers' binding on metals had a median error of 47% (0.09 eV; always guessing the measured median gives 34%), too strong in 6 of 14, with the right sign in 10 of 11 changes over 0.1 eV. Lone atoms' binding, nearly all on metals, had a median error of 26% (0.53 eV; always guessing the measured median gives 15%), too strong in 21 of 26, with the right sign in 48 of 62 changes over 0.1 eV. Whether the flat cluster of six is the lower gave the observed wetting in 50 of 59 pairs, and wrongly said 'wets' in 9 and 'does not wet' in 0, while guessing that metals alone are wetted gets 50. No nitride, silica or passivated face was among these. The search can miss a form's lowest cluster, and the slab, its mesh or a sheet's cell can be too small. A search of twice the effort from another seed, on 25 random pairs whose surface mostly stays intact, ended over 0.1 eV lower for 8 of 129 structures and as much higher for 1 (by at most 1.2 eV, or 11% of that one's binding against free atoms). It found 6 forms that the first hadn't, and missed 3. With a denser mesh (and a metal one layer thicker) or a wider sheet, the binding per atom of 12 clusters of four against free atoms moved by at most 0.09 eV (2%). Heaped less flat moved by at most 0.11 eV (10% of its mean size), but for one case whose new search missed the lowest heap, by 2.0 eV."], "members": [{"member": "2 atoms", "note": "Its own record lists doubts.", "r²SCAN+rVV10": 0.81, "RPBE": 0.43, "PBEsol": 0.42}, {"member": "3 atoms", "note": "Its own record lists doubts.", "r²SCAN+rVV10": 0.8, "RPBE": 0.73, "PBEsol": 0.48}, {"member": "4 atoms", "note": "Its own record lists doubts.", "r²SCAN+rVV10": 1.01, "RPBE": 1.27, "PBEsol": 0.72}, {"member": "5 atoms", "note": "Its own record lists doubts.", "r²SCAN+rVV10": 1.05, "RPBE": 0.7, "PBEsol": 0.79}, {"member": "6 atoms", "note": "Its own record lists doubts.", "r²SCAN+rVV10": 0.74, "RPBE": 0.28, "PBEsol": 0.72}], "agreement": {"margin": 0.05, "all methods": {"on_each_member's_sign": {"agree": 5, "disagree": 0}, "on_each_pair's_order": {"agree": 4, "disagree": 3, "too_close_to_tell": 3}}, "RPBE against r²SCAN+rVV10": {"on_each_member's_sign": {"agree": 5, "disagree": 0}, "on_each_pair's_order": {"agree": 7, "disagree": 0, "too_close_to_tell": 3}, "mean_difference": -0.2, "mean_absolute_difference_as_percent_of_the_mean_size": 34.5, "mean_absolute_difference_in_changes_between_members_as_percent_of_their_mean_size": 210.8}, "PBEsol against r²SCAN+rVV10": {"on_each_member's_sign": {"agree": 5, "disagree": 0}, "on_each_pair's_order": {"agree": 5, "disagree": 2, "too_close_to_tell": 3}, "mean_difference": -0.256, "mean_absolute_difference_as_percent_of_the_mean_size": 29.0, "mean_absolute_difference_in_changes_between_members_as_percent_of_their_mean_size": 96.4}}}, {"quantity": "binding of the last atom, against a lone adatom, in eV", "methods_and_checks": ["Slab DFT in our DFT code, on the lowest flat and heaped clusters that a search with learned potentials and DFT found. Each semilocal method relaxed those, and any hybrid's or VASP's values are single points. A positive binding is a gain. One that breaks or much stretches a bond of the slab counts as reacted, and is used only where no other was found, or where most clusters react. A cluster is heaped if an atom sits on top of others, or stands over 1.2 Å above one and clearly further from the slab, so an upright one counts. Any other is called flat, and can be tilted, puckered or even three-dimensional. Either may be a saddle. This method missed our own marks against measurements. In r²SCAN+rVV10, dimers' binding on metals had a median error of 47% (0.09 eV; always guessing the measured median gives 34%), too strong in 6 of 14, with the right sign in 10 of 11 changes over 0.1 eV. Lone atoms' binding, nearly all on metals, had a median error of 26% (0.53 eV; always guessing the measured median gives 15%), too strong in 21 of 26, with the right sign in 48 of 62 changes over 0.1 eV. Whether the flat cluster of six is the lower gave the observed wetting in 50 of 59 pairs, and wrongly said 'wets' in 9 and 'does not wet' in 0, while guessing that metals alone are wetted gets 50. No nitride, silica or passivated face was among these. The search can miss a form's lowest cluster, and the slab, its mesh or a sheet's cell can be too small. A search of twice the effort from another seed, on 25 random pairs whose surface mostly stays intact, ended over 0.1 eV lower for 8 of 129 structures and as much higher for 1 (by at most 1.2 eV, or 11% of that one's binding against free atoms). It found 6 forms that the first hadn't, and missed 3. With a denser mesh (and a metal one layer thicker) or a wider sheet, the binding per atom of 12 clusters of four against free atoms moved by at most 0.09 eV (2%). Heaped less flat moved by at most 0.11 eV (10% of its mean size), but for one case whose new search missed the lowest heap, by 2.0 eV."], "members": [{"member": "2 atoms", "note": "Its own record lists doubts.", "r²SCAN+rVV10": 0.07, "RPBE": -0.23, "PBEsol": 0.14}, {"member": "3 atoms", "note": "Its own record lists doubts.", "r²SCAN+rVV10": 0.29, "RPBE": 0.16, "PBEsol": 0.43}, {"member": "4 atoms", "note": "Its own record lists doubts.", "r²SCAN+rVV10": 0.62, "RPBE": 0.42, "PBEsol": 0.71}, {"member": "5 atoms", "note": "Its own record lists doubts.", "r²SCAN+rVV10": 0.4, "RPBE": 0.11, "PBEsol": 0.43}, {"member": "6 atoms", "note": "Its own record lists doubts.", "r²SCAN+rVV10": 0.2, "RPBE": -0.52, "PBEsol": 0.45}], "agreement": {"margin": 0.05, "all methods": {"on_each_member's_sign": {"agree": 3, "disagree": 2}, "on_each_pair's_order": {"agree": 6, "disagree": 1, "too_close_to_tell": 3}}, "RPBE against r²SCAN+rVV10": {"on_each_member's_sign": {"agree": 3, "disagree": 2}, "on_each_pair's_order": {"agree": 8, "disagree": 1, "too_close_to_tell": 1}, "mean_difference": -0.328, "mean_absolute_difference_as_percent_of_the_mean_size": 103.8, "mean_absolute_difference_in_changes_between_members_as_percent_of_their_mean_size": 98.5}, "PBEsol against r²SCAN+rVV10": {"on_each_member's_sign": {"agree": 5, "disagree": 0}, "on_each_pair's_order": {"agree": 7, "disagree": 0, "too_close_to_tell": 3}, "mean_difference": 0.116, "mean_absolute_difference_as_percent_of_the_mean_size": 36.7, "mean_absolute_difference_in_changes_between_members_as_percent_of_their_mean_size": 39.2}}}, {"quantity": "energy per atom over the bulk metal, in eV", "methods_and_checks": ["Slab DFT in our DFT code, on the lowest flat and heaped clusters that a search with learned potentials and DFT found. Each semilocal method relaxed those, and any hybrid's or VASP's values are single points. A positive binding is a gain. One that breaks or much stretches a bond of the slab counts as reacted, and is used only where no other was found, or where most clusters react. A cluster is heaped if an atom sits on top of others, or stands over 1.2 Å above one and clearly further from the slab, so an upright one counts. Any other is called flat, and can be tilted, puckered or even three-dimensional. Either may be a saddle. This method missed our own marks against measurements. In r²SCAN+rVV10, dimers' binding on metals had a median error of 47% (0.09 eV; always guessing the measured median gives 34%), too strong in 6 of 14, with the right sign in 10 of 11 changes over 0.1 eV. Lone atoms' binding, nearly all on metals, had a median error of 26% (0.53 eV; always guessing the measured median gives 15%), too strong in 21 of 26, with the right sign in 48 of 62 changes over 0.1 eV. Whether the flat cluster of six is the lower gave the observed wetting in 50 of 59 pairs, and wrongly said 'wets' in 9 and 'does not wet' in 0, while guessing that metals alone are wetted gets 50. No nitride, silica or passivated face was among these. The search can miss a form's lowest cluster, and the slab, its mesh or a sheet's cell can be too small. A search of twice the effort from another seed, on 25 random pairs whose surface mostly stays intact, ended over 0.1 eV lower for 8 of 129 structures and as much higher for 1 (by at most 1.2 eV, or 11% of that one's binding against free atoms). It found 6 forms that the first hadn't, and missed 3. With a denser mesh (and a metal one layer thicker) or a wider sheet, the binding per atom of 12 clusters of four against free atoms moved by at most 0.09 eV (2%). Heaped less flat moved by at most 0.11 eV (10% of its mean size), but for one case whose new search missed the lowest heap, by 2.0 eV."], "members": [{"member": "2 atoms", "note": "Its own record lists doubts.", "r²SCAN+rVV10": 0.95, "RPBE": 0.51, "PBEsol": 1.08}, {"member": "3 atoms", "note": "Its own record lists doubts.", "r²SCAN+rVV10": 0.87, "RPBE": 0.41, "PBEsol": 0.96}, {"member": "4 atoms", "note": "Its own record lists doubts.", "r²SCAN+rVV10": 0.74, "RPBE": 0.3, "PBEsol": 0.83}, {"member": "5 atoms", "note": "Its own record lists doubts.", "r²SCAN+rVV10": 0.71, "RPBE": 0.3, "PBEsol": 0.81}, {"member": "6 atoms", "note": "Its own record lists doubts.", "r²SCAN+rVV10": 0.72, "RPBE": 0.4, "PBEsol": 0.79}], "agreement": {"margin": 0.04, "all methods": {"on_each_member's_sign": {"agree": 5, "disagree": 0}, "on_each_pair's_order": {"agree": 6, "disagree": 0, "too_close_to_tell": 4}}, "RPBE against r²SCAN+rVV10": {"on_each_member's_sign": {"agree": 5, "disagree": 0}, "on_each_pair's_order": {"agree": 6, "disagree": 0, "too_close_to_tell": 4}, "mean_difference": -0.414, "mean_absolute_difference_as_percent_of_the_mean_size": 51.9, "mean_absolute_difference_in_changes_between_members_as_percent_of_their_mean_size": 49.2}, "PBEsol against r²SCAN+rVV10": {"on_each_member's_sign": {"agree": 5, "disagree": 0}, "on_each_pair's_order": {"agree": 7, "disagree": 0, "too_close_to_tell": 3}, "mean_difference": 0.096, "mean_absolute_difference_as_percent_of_the_mean_size": 12.0, "mean_absolute_difference_in_changes_between_members_as_percent_of_their_mean_size": 20.6}}}]}